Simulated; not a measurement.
{"material": "P-4m2 HgCdTe₂(100) [zincblende (110)] on F-43m SiGe(110)", "family": "junctions of semiconductors and insulators", "design": {"substrate": "SiGe", "film": "HgCdTe2", "fit": 1}, "method": "One abrupt interface between two stoichiometric slabs in vacuum, at 0 K, with the film strained to the substrate. Indices are on the axes of each space group's standard setting. Each crystal was relaxed beforehand in r²SCAN+rVV10 in VASP. The learned potential PET-MAD ranked its faces and endings, and with D3 chose the arrangement, and but for magnetic metals and some other magnets set the film's thinning and inner displacements and each slab's far face, which DFT holds as they are. r²SCAN+rVV10 in our DFT code (PAW, 480 eV, dipole correction) relaxed up to 6 Å on each side of the interface, and the same atoms of each slab alone, for up to three pairs of endings. The values are those of the pair with the highest work of separation less the cost of its two cuts, which is the potential's less what the bare slabs gain in DFT. Band edges are those of the unstrained bulk crystals in HSE06, plus any spin–orbit shift from r²SCAN in VASP, lined up by the atoms' potentials in each slab's middle, and followed to the interface along any field there.", "check_against_measurements": {"summary": "The valence offsets were compared with published measurements on 103 pairs, whatever face was measured, and the conduction offsets on 40, many of them derived from measured gaps. They were 0.91 and 0.93 eV off (root mean square). Half of the valence offsets were within 0.38 eV, but 19 missed by over 1 eV, and the worst by 3.9 eV. Sorted afterwards, those with a face that is said to be made neutral by a partly filled plane, or with a warning of a field, did no better than predicting no change, and those with a gap of over 6 eV were about 1.2 eV off. The work and the dipole are unchecked. About a fifth of the library was added after this comparison: most of its magnets, ordered alloys and semimetals, every crystal of over 24 atoms, and those with Pr, Nd or a noble gas.", "properties": {"valence offset": {"bar": "missed, with a mean error in a change of 0.92 eV, against a bar of 0.35 and 1.76 for predicting no change", "least_change_taken_as_resolved": "0.95 eV"}, "conduction offset": {"bar": "missed, with a mean error in a change of 0.70 eV, against a bar of 0.35 and 1.42 for predicting no change", "least_change_taken_as_resolved": "0.95 eV"}}}, "known_limit": "Our DFT code often warns that a k-mesh, which is shifted off Γ, lacks the crystal's symmetry. For 107 bulk crystals with that warning, the HSE06 gaps were within 0.1 eV of VASP's. Its effect on the slabs is untested.", "warnings": ["Spin–orbit coupling may close or invert HgCdTe₂'s gap, which these edges don't allow for, so they may be out by a few tenths of an eV.", "Under this face, HgCdTe₂'s ordered cell has planes with unlike shares of Hg and Cd, where a random alloy's are alike. So its bare levels and the values belong to this ordering and ending, and needn't be the alloy's.", "HgCdTe₂ is a small ordered cell, which stands for a crystal whose mixed atoms are usually disordered. Its gap and band edges may differ from a random one's by a few tenths of an eV.", "Nothing tests how far the two crystals would react in time, or whether this interface could be grown. Other faces, endings or oxygen contents can give very different values."], "caution": "Some of these results are doubtful; see the notes after them.", "substrate": {"formula": "SiGe", "space_group": "F-43m", "lattice_lengths_A": [5.53, 5.53, 5.53], "face": "(110)", "cells_in_the_ending": 1, "outer_planes_before_relaxing": "SiGe, SiGe at 2.0 Å", "on_the_relaxed_bare_face": "each element's outermost atom lies at a depth of 0.0 Å for Ge and 0.8 Å for Si", "hse06_gap_eV": 1.01, "r2scan_rvv10_gap_without_spin_orbit_coupling_eV": 0.72, "spin_orbit_coupling_included": true, "bare_ionisation_energy_eV": 5.11, "bare_electron_affinity_eV": 4.1}, "film": {"formula": "HgCdTe2", "space_group": "P-4m2", "lattice_lengths_A": [4.609, 4.609, 6.555], "face": "(100)", "cells_in_the_ending": 1, "outer_planes_before_relaxing": "HgTe, CdTe at 2.3 Å", "on_the_relaxed_bare_face": "each element's outermost atom lies at a depth of 0.0 Å for Te, 0.8 Å for Hg and 2.3 Å for Cd", "note": "The lattice lengths are the unstrained crystal's, and the bare levels the strained film's.", "hse06_gap_eV": 0.43, "r2scan_rvv10_gap_without_spin_orbit_coupling_eV": 0.29, "spin_orbit_coupling_included": true, "bare_ionisation_energy_eV": 5.25, "bare_electron_affinity_eV": 4.82}, "fit": "2 cells of HgCdTe₂(100) on 3 of SiGe(110), with [001] along [1-1-2], in 64.9 Å² and 118 atoms; the film is strained by +3.9% and +3.3% in the plane and −3.0% along its normal", "values": {"valence_offset_eV": -0.64, "conduction_offset_eV": -1.21, "work_of_separation_J_per_m2": 1.23, "shortest_distance_across_A": 2.43, "interface_dipole_eV": -0.5, "alignment": "a broken gap (type III), with the lower conduction edge in HgCdTe₂ and the higher valence edge in SiGe"}, "standard_errors": {"valence_offset_eV": 0.2, "conduction_offset_eV": 0.2, "interface_dipole_eV": 0.2}, "definitions": {"valence_offset_eV": "The film's valence edge less the substrate's.", "conduction_offset_eV": "The film's conduction edge less the substrate's.", "work_of_separation_J_per_m2": "The energy to part the interface into two relaxed slabs, with the film still strained.", "shortest_distance_across_A": "The shortest distance between an atom of the substrate and one of the film.", "interface_dipole_eV": "How far joining raises the film's levels against the substrate's, from where a common vacuum level puts them.", "standard_errors": "Rough allowances for tied endings, a field in a slab, charge in r²SCAN's bands or a semimetal's gap on the k-mesh. They aren't statistical, and leave out the method's own error."}, "search": ["the learned potential PET-MAD, with D3's dispersion, relaxed 64 placings of 2 pairs of endings, and has a work of separation of 1.26 J/m² for this one", "SiGe ends, before relaxing and in one cell of its face, in SiGe, SiGe at 2.0 Å", "HgCdTe₂ ends, before relaxing and in one cell of its face, in HgTe, CdTe at 2.3 Å", "HgCdTe₂'s indices are on its ordered cell's axes, and its (100) is the (110) face of its parent zincblende", "the far face of SiGe, away from the interface, is capped with hydrogen, which the count of atoms includes"], "other_endings": ["in the same DFT with HgCdTe₂ ending in CdTe, HgTe at 2.3 Å, which ranks 0.08 J/m² behind: valence offset −0.78 eV, conduction offset −1.36 eV, dipole −0.74 eV and work of separation 1.15 J/m², with a bare ionisation energy of 5.15 eV for HgCdTe₂ and Cd–Ge nearest across (its joined cell's furthest atom, of Cd, moved 1.47 Å; less sure, for charge in r²SCAN's own bands, states deep in a bare slab's gap and a rearranged joined cell)"], "bonding": "shortest distance across 2.43 Å (Hg–Si, the film's atom first); contacts within 1.17 times their covalent radii and 0.7 Å of both atoms' shortest: Hg–Si 1.5 per nm² at 2.43 Å, Hg–Ge 1.5 per nm² at 2.49 Å, Te–Si 3.1 per nm² at 2.58–2.69 Å, Te–Ge 1.5 per nm² at 2.77 Å", "structure": {"cell_A": [[3.911, 5.53, 0.0], [-7.821, 5.53, 0.0], [0.0, 0.0, 60.48]], "symbols": "Ge Si Ge Si Ge Si Ge Si Ge Si Ge Si Ge Si Ge Si Ge Si Ge Si Ge Si Ge Si H H Ge Si Ge Si Ge Si Ge Si Ge Si Ge Si Ge Si Ge Si Ge Si Ge Si Ge Si Ge Si H H Ge Si Ge Si Ge Si Ge Si Ge Si Ge Si Ge Si Ge Si Ge Si Ge Si Ge Si Ge Si H H Cd Te Hg Te Cd Te Hg Te Cd Te Hg Te Cd Te Hg Te Cd Te Hg Te Cd Te Hg Te Cd Te Hg Te Cd Te Hg Te Cd Te Hg Te Cd Te Hg Te", "substrate_atoms": 78, "positions_from_the_learned_potential_A": [[-1.95, 8.28, 8.93], [0.01, 6.93, 8.92], [-3.9, 5.53, 10.85], [-5.86, 4.15, 10.85], [-1.95, 8.3, 12.81], [-3.91, 6.91, 12.81], [-3.91, 5.53, 14.76], [-1.96, 9.68, 14.76], [-1.96, 8.3, 16.72], [-3.91, 6.91, 16.72], [-3.91, 11.06, 18.67], [-1.96, 9.68, 18.67], [-1.96, 8.3, 20.63], [-3.91, 6.91, 20.63], [-3.91, 5.53, 22.58], [-1.96, 9.68, 22.58], [-1.96, 8.3, 24.54], [-3.91, 6.91, 24.54], [-3.91, 5.55, 26.52], [-1.94, 9.66, 26.55], [-2.0, 8.35, 28.59], [-3.86, 6.82, 28.58], [-3.8, 5.71, 30.78], [-5.81, 4.42, 30.52], [-1.95, 9.17, 7.68], [0.01, 6.05, 7.71], [-5.86, 8.28, 8.93], [-3.9, 6.93, 8.92], [-7.81, 5.53, 10.85], [1.96, 4.15, 10.85], [-5.86, 8.3, 12.81], [0.0, 1.38, 12.81], [0.0, 0.0, 14.76], [1.96, 4.15, 14.76], [1.96, 2.77, 16.72], [0.0, 1.38, 16.72], [-0.0, 5.53, 18.67], [1.96, 4.15, 18.67], [-5.87, 8.3, 20.63], [-0.0, 1.38, 20.63], [0.0, 0.0, 22.58], [1.96, 4.15, 22.58], [-5.87, 8.3, 24.54], [-0.0, 1.38, 24.54], [-3.9, 11.04, 26.46], [1.96, 4.15, 26.5], [-5.8, 8.25, 28.42], [-0.01, 1.45, 28.33], [-0.1, 0.14, 30.29], [1.99, 4.14, 30.33], [1.96, 3.64, 7.68], [-3.9, 6.05, 7.71], [-1.95, 2.75, 8.93], [0.01, 1.4, 8.92], [0.01, 5.53, 10.85], [-1.95, 4.15, 10.85], [-1.95, 2.77, 12.81], [0.0, 6.91, 12.81], [-0.0, 5.53, 14.76], [-1.96, 4.15, 14.76], [-1.96, 2.77, 16.72], [-0.0, 6.91, 16.72], [-3.91, 5.53, 18.67], [-1.96, 4.15, 18.67], [-1.96, 2.77, 20.63], [0.0, 6.91, 20.63], [-0.0, 5.53, 22.58], [-1.96, 4.15, 22.58], [-1.96, 2.77, 24.54], [0.0, 6.91, 24.54], [-0.02, 5.53, 26.5], [-1.99, 4.16, 26.46], [-2.02, 2.72, 28.35], [-0.07, 6.9, 28.47], [-0.04, 5.38, 30.32], [-1.99, 4.02, 30.34], [-1.95, 3.64, 7.68], [0.01, 0.52, 7.71], [-4.33, 5.41, 52.03], [-5.56, 7.83, 52.8], [-4.62, 9.15, 50.5], [-1.73, 9.1, 50.38], [-4.59, 5.05, 48.17], [-5.61, 7.75, 48.17], [-4.57, 9.2, 45.93], [-1.68, 9.13, 45.93], [-4.59, 5.05, 43.7], [-5.61, 7.75, 43.7], [-4.57, 9.2, 41.46], [-1.68, 9.13, 41.46], [-4.59, 5.05, 39.22], [-5.61, 7.75, 39.23], [-4.57, 9.2, 36.99], [-1.68, 9.13, 36.99], [-4.5, 4.89, 34.7], [-5.68, 7.51, 34.93], [-5.45, 8.4, 32.38], [-2.19, 8.94, 32.84], [-0.42, 2.65, 52.03], [-1.65, 5.06, 52.8], [-0.71, 6.38, 50.5], [2.18, 6.33, 50.38], [-0.68, 2.29, 48.17], [-1.7, 4.98, 48.17], [-0.66, 6.43, 45.93], [2.23, 6.37, 45.93], [-0.68, 2.29, 43.7], [-1.7, 4.98, 43.7], [-0.66, 6.43, 41.46], [2.23, 6.37, 41.46], [-0.68, 2.29, 39.22], [-1.7, 4.98, 39.23], [-0.66, 6.43, 36.99], [2.23, 6.37, 36.99], [-0.67, 2.43, 34.91], [-1.67, 5.06, 34.68], [-0.71, 6.61, 32.39], [-1.17, 2.06, 31.97]], "relaxed_positions_A": [[-1.95, 8.28, 8.93], [0.01, 6.93, 8.92], [-3.9, 5.53, 10.85], [-5.86, 4.15, 10.85], [-1.95, 8.3, 12.81], [-3.91, 6.91, 12.81], [-3.91, 5.53, 14.76], [-1.96, 9.68, 14.76], [-1.96, 8.3, 16.72], [-3.91, 6.91, 16.72], [-3.91, 11.06, 18.67], [-1.96, 9.68, 18.67], [-1.96, 8.3, 20.63], [-3.91, 6.91, 20.63], [-3.91, 5.53, 22.58], [-1.96, 9.68, 22.58], [-1.96, 8.3, 24.54], [-3.91, 6.91, 24.54], [-3.91, 5.56, 26.53], [-1.94, 9.66, 26.54], [-2.01, 8.36, 28.59], [-3.85, 6.81, 28.59], [-3.8, 5.7, 30.82], [-5.81, 4.43, 30.52], [-1.95, 9.17, 7.68], [0.01, 6.05, 7.71], [-5.86, 8.28, 8.93], [-3.9, 6.93, 8.92], [-7.81, 5.53, 10.85], [1.96, 4.15, 10.85], [-5.86, 8.3, 12.81], [0.0, 1.38, 12.81], [0.0, 0.0, 14.76], [1.96, 4.15, 14.76], [1.96, 2.77, 16.72], [0.0, 1.38, 16.72], [0.0, 5.53, 18.67], [1.96, 4.15, 18.67], [-5.87, 8.3, 20.63], [0.0, 1.38, 20.63], [0.0, 0.0, 22.58], [1.96, 4.15, 22.58], [-5.87, 8.3, 24.54], [0.0, 1.38, 24.54], [-3.9, 11.03, 26.46], [1.96, 4.14, 26.5], [-5.8, 8.23, 28.42], [-0.01, 1.45, 28.32], [-0.09, 0.14, 30.28], [2.0, 4.14, 30.32], [1.96, 3.64, 7.68], [-3.9, 6.05, 7.71], [-1.95, 2.75, 8.93], [0.01, 1.4, 8.92], [0.01, 5.53, 10.85], [-1.95, 4.15, 10.85], [-1.95, 2.77, 12.81], [0.0, 6.91, 12.81], [0.0, 5.53, 14.76], [-1.96, 4.15, 14.76], [-1.96, 2.77, 16.72], [0.0, 6.91, 16.72], [-3.91, 5.53, 18.67], [-1.96, 4.15, 18.67], [-1.96, 2.77, 20.63], [0.0, 6.91, 20.63], [0.0, 5.53, 22.58], [-1.96, 4.15, 22.58], [-1.96, 2.77, 24.54], [0.0, 6.91, 24.54], [-0.02, 5.53, 26.5], [-1.99, 4.17, 26.46], [-2.01, 2.73, 28.35], [-0.06, 6.91, 28.46], [-0.03, 5.37, 30.3], [-1.98, 4.02, 30.34], [-1.95, 3.64, 7.68], [0.01, 0.52, 7.71], [-4.34, 5.39, 51.98], [-5.57, 7.8, 52.75], [-4.63, 9.13, 50.45], [-1.74, 9.08, 50.33], [-4.6, 5.03, 48.12], [-5.62, 7.73, 48.12], [-4.57, 9.17, 45.88], [-1.69, 9.11, 45.88], [-4.6, 5.03, 43.64], [-5.62, 7.73, 43.65], [-4.57, 9.17, 41.41], [-1.69, 9.11, 41.41], [-4.6, 5.03, 39.17], [-5.62, 7.73, 39.18], [-4.57, 9.17, 36.94], [-1.69, 9.11, 36.94], [-4.45, 4.89, 34.63], [-5.69, 7.48, 34.93], [-5.5, 8.41, 32.37], [-2.21, 8.95, 32.87], [-0.43, 2.63, 51.98], [-1.66, 5.04, 52.75], [-0.72, 6.36, 50.45], [2.18, 6.31, 50.33], [-0.69, 2.26, 48.12], [-1.71, 4.96, 48.12], [-0.66, 6.41, 45.88], [2.22, 6.34, 45.88], [-0.69, 2.26, 43.64], [-1.71, 4.96, 43.65], [-0.66, 6.41, 41.41], [2.22, 6.34, 41.41], [-0.69, 2.26, 39.17], [-1.71, 4.96, 39.18], [-0.66, 6.41, 36.94], [2.22, 6.34, 36.94], [-0.67, 2.43, 34.86], [-1.64, 5.06, 34.65], [-0.67, 6.72, 32.29], [-1.17, 2.05, 31.97]], "largest_force_eV_per_A": 0.013}, "notes_on_the_results": {"warnings": ["Alone, the slab of SiGe has states deep in its gap, as a face that isn't fully reconstructed does. Its bare levels, the dipole and the work may therefore be far from a real surface's, and so may the line-up where the crystals hardly bond.", "In r²SCAN's narrower gaps the two crystals' bands overlap, so charge that passes between them may make the offsets too small.", "The joined cell has rearranged, moving an atom of Te in HgCdTe₂ by 1.4 Å, and another search could end elsewhere."]}, "run_times": ["structure search with the learned potential PET-MAD and D3 (118 atoms): 301 s on 16 vCPUs (AMD EPYC).", "r²SCAN+rVV10 potentials and edges of a bulk crystal in our DFT code, 2 runs (2 to 4 atoms): 3 to 4 s each on 16 vCPUs (AMD EPYC).", "HSE06 band edges of a bulk crystal in our DFT code, 2 runs (2 to 4 atoms): 4 to 8 s each on 16 vCPUs (AMD EPYC).", "r²SCAN+rVV10 relaxation of a slab in our DFT code, 5 runs (40 to 118 atoms): 43 to 552 s each on 16 vCPUs (AMD EPYC).", "r²SCAN+rVV10 single point of a slab in our DFT code, 5 runs (40 to 118 atoms): 36 to 117 s each on 16 vCPUs (AMD EPYC, Intel Xeon)."]}